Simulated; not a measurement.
{"title": "A molecule breaks one of a surface atom's bonds (the etchant: H₂O; the proton's relay: a group of the surface; the surface: amorphous Si₃N₄ with 4.3 NH₂ and 4.3 NH per nm²; the site: 2; the bond: to *N (a back bond); the atom's end groups: (OH)₃; the atom's bonds to the solid: 1; the earlier steps: 2 × H₂O)", "sort": "a molecule breaks one of a surface atom's bonds", "series": [{"series": "A molecule breaks one of a surface atom's bonds (the etchant: H₂O; the surface: amorphous Si₃N₄ with 4.3 NH₂ and 4.3 NH per nm²; the site: 2; the bond: to *N (a back bond); the atom's end groups: (OH)₃; the atom's bonds to the solid: 1; the earlier steps: 2 × H₂O)", "what_changes": "the proton's relay", "here": "a group of the surface"}, {"series": "A molecule breaks one of a surface atom's bonds (the etchant: H₂O; the proton's relay: a group of the surface; the atom's end groups: (OH)₃; the atom's bonds to the solid: 1; the earlier steps: 2 × H₂O; the kind of bond: one to the solid)", "what_changes": "the surface and its site", "here": "amorphous Si₃N₄ with 4.3 NH₂ and 4.3 NH per nm²; site 2; (*N)Si(OH)₃; bond to *N (a back bond)"}, {"series": "A molecule breaks one of a surface atom's bonds (the etchant: H₂O; the proton's relay: a group of the surface; the surface: amorphous Si₃N₄ with 4.3 NH₂ and 4.3 NH per nm²; the site: 2; the atom's end groups at first: (OH); the kind of bond: one to the solid; the earlier steps' gas: H₂O)", "what_changes": "the number of earlier steps on that atom, and where an atom has unlike bonds the one that breaks", "here": "2, (*N)Si(OH)₃, bond to *N (a back bond)"}], "method": "The structures were to be converged with r²SCAN+rVV10 on a slab, in VASP 6.6.1, after any search for them with a learned potential.", "no_result": "The step wasn't searched, since the product of the earlier step (*N)₂(*NH)Si(OH) + H₂O(g) → (*N)₂Si(OH)₂···*NH₂ rearranged as it relaxed. ", "run_times": ["relaxations with the learned potential PET-MAD and D3(BJ) (104 atoms): 99 s on 8 vCPUs (AMD EPYC).", "r²SCAN+rVV10 relaxation in VASP, with the learned potential PET-MAD choosing the steps, 6 runs (104 to 107 atoms): 187 to 306 s each on 32 vCPUs (AMD EPYC).", "r²SCAN+rVV10 single point in VASP, after a rough start in RPBE, 6 runs (104 to 107 atoms): 173 to 243 s each on 32 vCPUs (AMD EPYC).", "search for the lowest product with the learned potential PET-MAD and D3(BJ), 3 runs (107 atoms): 233 to 901 s each on 16 vCPUs (AMD EPYC, Intel Xeon).", "r²SCAN+rVV10 relaxation of a molecule in VASP, with the learned potential PET-MAD choosing the steps (3 atoms): 79 s on 8 vCPUs (AMD EPYC).", "r²SCAN+rVV10 single point of a molecule in VASP, after a rough start in RPBE (3 atoms): 91 s on 8 vCPUs (AMD EPYC)."]}